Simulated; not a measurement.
{"formula": "Sc5SnS4", "space_group": "I4/m", "property": "Bader charges", "method": {"name": "r²SCAN, with Bader's analysis of the density", "program": "our DFT code", "known_error": "In our tests on over 100 crystals, our DFT code's and VASP's mean charges of an element differed by 0.01 e in the median, and by about 0.3 e at most, in perchlorates, where our DFT code's match a calculation with all the electrons."}, "notes": ["Sites are numbered by element in the order of the structure's list, and are given only where an element's atoms differ by 0.05 e or more.", "A Bader charge is not an oxidation state: in a salt it's usually smaller, and in an alloy it also counts how the atoms share the space.", "Our own script averages the atoms' charges, and gives any maximum of the density on a bond between two like atoms of a non-metal or metalloid to those atoms.", "Electrons between the atoms, as in an electride, count as an atom's unless the density has a maximum there.", "The values leave out spin–orbit coupling."], "structure": {"cell": {"a": 8.464, "c": 5.385}, "sites": [["Sc", "2a", 0, 0, 0], ["Sc", "8h", 0.1873, 0.3959, 0], ["Sn", "2b", 0, 0, 0.5], ["S", "8h", 0.1037, 0.6989, 0]], "relaxed_in": "r²SCAN", "starting_structure": "a guess, made by putting other elements into a known structure and scaling its cell"}, "values": {"mean_charges_e": {"Sc": 1.62, "Sn": -1.72, "S": -1.59}, "charges_of_unlike_sites_e": {"Sc1": 1.56, "Sc2": 1.63}, "mean_basin_volumes_Å3": {"Sc": 11.2, "Sn": 33.1, "S": 25.9}}, "ground_state": {"method": "r²SCAN", "program": "our DFT code", "energy_above_hull_meV_per_atom": 95, "magnetic_order": "none"}, "repeats": [{"of": "Bader's analysis", "report": ["The program critic2 divided VASP's r²SCAN density of our DFT code's structure among the atoms by Bader's method.", "Bader charges, in e, as each element's mean: Sc +1.60, Sn −1.68 and S −1.58.", "Where an element's atoms differ, their charges by site are: Sc1 +1.54 and Sc2 +1.61."]}], "run_times": {"this_property": ["Our DFT code, r²SCAN single point with Bader charges (10 atoms, 500 k-points): 24 s on 4 vCPUs (AMD EPYC)."]}}